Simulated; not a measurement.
{"material": "Fd-3m HfMo₂(110) on F-43m TiPtSn(110)", "family": "metals on semiconductors and insulators", "design": {"substrate": "TiPtSn", "film": "HfMo2", "fit": 1}, "method": "One abrupt interface between two stoichiometric slabs in vacuum, at 0 K, with the film strained to the substrate. Indices are on the axes of each space group's standard setting. Each crystal was relaxed beforehand in r²SCAN+rVV10 in VASP. The learned potential PET-MAD ranked its faces and endings, and with D3 chose the arrangement, and but for magnetic metals and some other magnets set the film's thinning and inner displacements and each slab's far face, which DFT holds as they are. r²SCAN+rVV10 in our DFT code (PAW, 480 eV, dipole correction) relaxed up to 6 Å on each side of the interface, and the same atoms of each slab alone, for up to three pairs of endings. The values are those of the pair with the highest work of separation less the cost of its two cuts, which is the potential's less what the bare slabs gain in DFT. Band edges are those of the unstrained bulk crystals in HSE06, plus any spin–orbit shift from r²SCAN in VASP, lined up by the atoms' potentials in each slab's middle, and followed to the interface along any field there.", "check_against_measurements": {"summary": "The barriers were compared with published measurements on 249 pairs, whatever face was measured and with a pair's two barriers related by its measured gap, and were 0.45 eV off for electrons and 0.53 for holes (root mean square), with the largest misses on wide gaps. Their differences between two substrates under one metal beat predicting none, though for electrons only narrowly without the gaps of over 5 eV, but those between two metals on one substrate didn't: they were 0.44 eV off against 0.38, though 70% of those measured at 0.2 eV or more had the right sign. The works were compared with those of 62 pairs, mostly from liquid drops on ceramics or glass and then raised by 28% (the median by which the solid metals' calculated surface energies exceed their liquids' measured surface tensions), and were 0.76 J/m² too high on average, most of all on nitrides, SiC and diamond, and their differences were worse than predicting none (1.04 against 0.54 J/m²). The dipole is unchecked. Where two metals' barriers were calculated to differ by 0.65 eV or more, the measured difference was typically a third of that, so a ranking of metals is the calculation's, and may not hold in real contacts. The 25 electron barriers that were calculated at 0.6 eV or less, with 1.5 eV or more for holes, were 0.5 eV too low on average. About a fifth of the library was added after this comparison: most of its magnets, ordered alloys and semimetals, every crystal of over 24 atoms, and those with Pr, Nd or a noble gas. Eleven electron barriers with those metals, seven of them Cr's, were then 0.77 eV off, or 0.43 without Cr on BN, which was 2.2 eV too low. Three more were stopped unfinished.", "properties": {"electron barrier": {"bar": "missed, with an error in a change of substrate of 0.63 eV, against a bar of 0.40 and 1.31 for predicting no change", "least_change_taken_as_resolved": "0.65 eV"}, "hole barrier": {"bar": "missed, with an error in a change of substrate of 0.80 eV, against a bar of 0.40 and 1.71 for predicting no change", "least_change_taken_as_resolved": "0.8 eV"}}, "failed": {"a barrier's change between two metals on one substrate": "an error of 0.44 eV, against a bar of 0.40 and 0.38 for predicting no change", "work of separation": "an error in a change of 1.04 J/m², against a bar of 0.45 and 0.54 for predicting no change"}}, "known_limit": "Against measurements of liquid metals on crystals with a gap, this method's works of separation did worse than predicting no change. They are those of ideal, clean faces, and can be many times the measured ones, above all on diamond, SiC and nitrides. Our DFT code often warns that a k-mesh, which is shifted off Γ, lacks the crystal's symmetry. For 107 bulk crystals with that warning, the HSE06 gaps were within 0.1 eV of VASP's. Its effect on the slabs is untested.", "warnings": ["Nothing tests how far the two crystals would react in time, or whether this interface could be grown. Other faces, endings or oxygen contents can give very different values."], "caution": "Some of these results are doubtful; see the notes after them.", "substrate": {"formula": "TiPtSn", "space_group": "F-43m", "lattice_lengths_A": [6.178, 6.178, 6.178], "face": "(110)", "cells_in_the_ending": 1, "outer_planes_before_relaxing": "TiPtSn, TiPtSn at 2.2 Å", "on_the_relaxed_bare_face": "each element's outermost atom lies at a depth of 0.0 Å for Sn, 0.4 Å for Ti and 0.4 Å for Pt", "hse06_gap_eV": 1.21, "r2scan_rvv10_gap_without_spin_orbit_coupling_eV": 0.99, "spin_orbit_coupling_included": true, "bare_ionisation_energy_eV": 4.86, "bare_electron_affinity_eV": 3.66}, "film": {"formula": "HfMo2", "space_group": "Fd-3m", "lattice_lengths_A": [7.535, 7.535, 7.535], "face": "(110)", "cells_in_the_ending": 1, "outer_planes_before_relaxing": "Hf₂Mo₂, Mo₂ at 1.3 Å, Hf₂Mo₂ at 2.7 Å", "on_the_relaxed_bare_face": "each element's outermost atom lies at a depth of 0.0 Å for Mo and 0.1 Å for Hf", "note": "The lattice lengths are the unstrained crystal's, and the bare levels the strained film's.", "bare_work_function_eV": 4.09}, "fit": "2 cells of HfMo₂(110) on 3 of TiPtSn(110), with [001] along [1-1-2], in 81.0 Å² and 159 atoms; the film is strained by +0.4% and +0.4% in the plane and −0.5% along its normal", "values": {"electron_barrier_eV": 0.85, "hole_barrier_eV": 0.36, "work_of_separation_J_per_m2": 3.85, "shortest_distance_across_A": 2.61, "interface_dipole_eV": -0.42}, "standard_errors": {"electron_barrier_eV": 0.09, "hole_barrier_eV": 0.09, "interface_dipole_eV": 0.03, "shortest_distance_across_A": 0.07}, "definitions": {"electron_barrier_eV": "The substrate's conduction edge less the Fermi level.", "hole_barrier_eV": "The Fermi level less the substrate's valence edge.", "work_of_separation_J_per_m2": "The energy to part the interface into two relaxed slabs, with the film still strained.", "shortest_distance_across_A": "The shortest distance between an atom of the substrate and one of the film.", "interface_dipole_eV": "How far joining raises the film's levels against the substrate's, from where a common vacuum level puts them.", "standard_errors": "Rough allowances for tied endings, a field in a slab, charge in r²SCAN's bands or a semimetal's gap on the k-mesh. They aren't statistical, and leave out the method's own error."}, "search": ["the learned potential PET-MAD, with D3's dispersion, relaxed 32 placings of 3 pairs of endings, and has a work of separation of 3.96 J/m² for this one", "TiPtSn ends, before relaxing and in one cell of its face, in TiPtSn, TiPtSn at 2.2 Å", "HfMo₂ ends, before relaxing and in one cell of its face, in Hf₂Mo₂, Mo₂ at 1.3 Å, Hf₂Mo₂ at 2.7 Å"], "other_endings": ["in the same DFT with HfMo₂ ending in Mo₂, Hf₂Mo₂ at 1.3 Å, Mo₂ at 2.7 Å, which ranks 0.03 J/m² behind: electron barrier 0.66 eV, hole barrier 0.55 eV, dipole −0.48 eV and work of separation 3.85 J/m², with a bare work function of 3.83 eV for HfMo₂ and Mo–Pt nearest across (its joined cell's furthest atom, of Mo, moved 1.65 Å; less sure, for states deep in a bare slab's gap and a rearranged joined cell)", "in the same DFT with HfMo₂ ending in Mo, Hf₂Mo₂ at 1.3 Å, Mo₂ at 2.7 Å (the cut goes through a plane of Mo₂, and leaves it partly filled, with Mo), which ranks 0.27 J/m² behind: electron barrier 0.71 eV, hole barrier 0.50 eV, dipole −0.24 eV and work of separation 3.61 J/m², with a bare work function of 4.12 eV for HfMo₂ and Mo–Pt nearest across (its joined cell's furthest atom, of Mo, moved 0.53 Å; less sure, for states deep in a bare slab's gap)", "another pair of endings ties with the first, in this ranking or in the potential's alone, so its values could have come first"], "bonding": "shortest distance across 2.61 Å (Mo–Ti, the film's atom first); contacts within 1.17 times their covalent radii and 0.7 Å of both atoms' shortest: Mo–Ti 6.2 per nm² at 2.61–3.23 Å, Mo–Pt 4.9 per nm² at 2.66–2.90 Å, Mo–Sn 6.2 per nm² at 2.73–3.07 Å, Hf–Pt 4.9 per nm² at 2.75–2.87 Å, Hf–Sn 7.4 per nm² at 2.91–3.45 Å, Hf–Ti 2.5 per nm² at 3.06–3.15 Å", "structure": {"cell_A": [[4.369, 6.178, 0.0], [-8.738, 6.178, 0.0], [0.0, 0.0, 50.4]], "symbols": "Ti Pt Sn Ti Pt Sn Ti Pt Sn Ti Pt Sn Ti Pt Sn Ti Pt Sn Ti Pt Sn Ti Pt Sn Ti Pt Sn Ti Pt Sn Ti Pt Sn Ti Pt Sn Ti Pt Sn Ti Pt Sn Ti Pt Sn Ti Pt Sn Ti Pt Sn Ti Pt Sn Ti Pt Sn Ti Pt Sn Ti Pt Sn Ti Pt Sn Ti Pt Sn Ti Pt Sn Ti Pt Sn Ti Pt Sn Ti Pt Sn Ti Pt Sn Ti Pt Sn Ti Pt Sn Ti Pt Sn Ti Pt Sn Ti Pt Sn Mo Mo Hf Hf Mo Mo Mo Mo Hf Hf Mo Mo Mo Mo Hf Hf Mo Mo Mo Mo Hf Hf Mo Mo Mo Mo Hf Hf Mo Mo Mo Mo Hf Hf Mo Mo Mo Mo Hf Hf Mo Mo Mo Mo Hf Hf Mo Mo Mo Mo Hf Hf Mo Mo Mo Mo Hf Hf Mo Mo", "substrate_atoms": 99, "positions_from_the_learned_potential_A": [[0.0, 6.03, 7.64], [-2.18, 10.73, 7.64], [-4.36, 9.09, 7.28], [-2.18, 9.26, 9.64], [-4.37, 7.71, 9.68], [-2.18, 6.2, 9.72], [-4.37, 6.18, 11.87], [-2.19, 10.81, 11.86], [-0.0, 9.26, 11.85], [-2.18, 9.27, 14.03], [-0.0, 7.72, 14.03], [-2.18, 6.18, 14.03], [-4.37, 12.36, 16.22], [-2.18, 10.81, 16.22], [-4.37, 9.27, 16.22], [-2.18, 9.27, 18.4], [-4.37, 7.72, 18.4], [-2.18, 6.18, 18.4], [-4.37, 6.18, 20.59], [-2.18, 10.81, 20.59], [-4.37, 9.27, 20.59], [-2.18, 9.27, 22.77], [-4.37, 7.72, 22.77], [-2.18, 6.18, 22.77], [-4.38, 6.19, 24.93], [-6.55, 4.65, 24.96], [-4.36, 9.31, 24.91], [-2.11, 9.29, 27.13], [-4.39, 7.76, 27.03], [-2.3, 6.18, 27.1], [-4.36, 6.44, 29.53], [-6.34, 4.61, 29.28], [-4.3, 9.36, 29.09], [-4.37, 6.03, 7.64], [2.19, 4.55, 7.64], [0.0, 2.91, 7.28], [-6.55, 9.26, 9.64], [-0.0, 1.53, 9.68], [-6.55, 6.2, 9.72], [-4.37, 12.36, 11.87], [2.18, 4.63, 11.86], [-4.37, 9.26, 11.85], [2.18, 3.09, 14.03], [-4.37, 7.72, 14.03], [-6.55, 6.18, 14.03], [0.0, 6.18, 16.22], [2.18, 4.63, 16.22], [0.0, 3.09, 16.22], [2.18, 3.09, 18.4], [0.0, 1.54, 18.4], [-6.55, 6.18, 18.4], [0.0, 0.0, 20.59], [2.18, 4.63, 20.59], [0.0, 3.09, 20.59], [-6.55, 9.27, 22.77], [0.0, 1.54, 22.77], [-6.55, 6.18, 22.77], [-8.72, 6.19, 24.96], [2.17, 4.64, 24.94], [-0.01, 3.09, 24.95], [2.16, 3.1, 27.1], [0.03, 1.56, 27.15], [-6.52, 6.18, 27.16], [-4.31, 12.31, 29.43], [2.18, 4.68, 29.25], [0.0, 2.99, 29.43], [-4.37, 12.21, 7.64], [-2.18, 4.55, 7.64], [0.0, 9.09, 7.28], [-2.18, 3.08, 9.64], [-0.0, 7.71, 9.68], [2.18, 6.2, 9.72], [0.0, 6.18, 11.87], [-2.19, 4.63, 11.86], [-0.0, 3.09, 11.85], [-2.18, 3.09, 14.03], [-0.0, 1.54, 14.03], [2.18, 6.18, 14.03], [-4.37, 6.18, 16.22], [-2.18, 4.63, 16.22], [0.0, 9.27, 16.22], [-2.18, 3.09, 18.4], [0.0, 7.72, 18.4], [2.18, 6.18, 18.4], [0.0, 6.18, 20.59], [-2.18, 4.63, 20.59], [0.0, 9.27, 20.59], [-2.18, 3.09, 22.77], [0.0, 7.72, 22.77], [2.18, 6.18, 22.77], [-0.01, 6.18, 24.96], [-2.19, 4.62, 24.95], [-4.37, 3.1, 24.94], [-2.21, 3.09, 27.16], [-0.03, 7.7, 27.1], [2.24, 6.23, 27.08], [-0.09, 5.84, 28.94], [-2.35, 4.58, 29.29], [-0.07, 8.63, 29.68], [0.03, 3.86, 43.11], [-4.37, 11.54, 43.12], [1.65, 6.15, 41.95], [-5.99, 9.26, 41.95], [0.02, 1.52, 42.03], [-2.17, 3.07, 42.03], [-4.37, 11.54, 40.68], [0.03, 3.86, 40.68], [-7.09, 7.7, 39.37], [-1.62, 1.53, 39.37], [0.02, 6.16, 39.34], [2.2, 4.61, 39.35], [0.01, 3.84, 38.05], [-4.36, 11.56, 38.05], [1.65, 6.16, 36.72], [-5.99, 9.25, 36.72], [0.01, 1.52, 36.72], [-2.17, 3.07, 36.72], [-4.37, 11.55, 35.43], [0.01, 3.85, 35.4], [-7.08, 7.7, 34.14], [-1.64, 1.54, 34.13], [0.01, 6.18, 34.05], [2.17, 4.6, 34.02], [-0.0, 3.88, 32.71], [-4.37, 11.49, 32.77], [1.68, 6.22, 31.49], [-6.06, 9.18, 31.46], [0.06, 1.4, 31.63], [-2.1, 3.05, 31.49], [-4.33, 6.95, 43.11], [0.0, 8.45, 43.12], [-2.72, 9.24, 41.95], [-1.62, 6.17, 41.95], [-4.35, 4.61, 42.03], [-6.54, 6.15, 42.03], [0.0, 8.45, 40.68], [-4.34, 6.95, 40.68], [-2.72, 4.62, 39.37], [-5.99, 4.62, 39.37], [-4.35, 9.25, 39.34], [-2.17, 7.7, 39.35], [-4.36, 6.93, 38.05], [0.01, 8.47, 38.05], [-2.72, 9.25, 36.72], [-1.63, 6.16, 36.72], [-4.36, 4.61, 36.72], [-6.54, 6.16, 36.72], [0.01, 8.47, 35.42], [-4.34, 6.94, 35.42], [-2.71, 4.61, 34.1], [-5.99, 4.61, 34.12], [-4.36, 9.23, 34.03], [-2.17, 7.7, 34.05], [-4.33, 6.92, 32.7], [0.02, 8.52, 32.72], [-2.7, 9.26, 31.53], [-1.64, 6.18, 31.54], [-4.36, 4.65, 31.43], [-6.55, 6.16, 31.57]], "relaxed_positions_A": [[0.0, 6.03, 7.64], [-2.18, 10.73, 7.64], [-4.36, 9.09, 7.28], [-2.18, 9.26, 9.64], [-4.37, 7.71, 9.68], [-2.18, 6.2, 9.72], [-4.37, 6.18, 11.87], [-2.19, 10.81, 11.86], [0.0, 9.26, 11.85], [-2.18, 9.27, 14.03], [0.0, 7.72, 14.03], [-2.18, 6.18, 14.03], [-4.37, 12.36, 16.22], [-2.18, 10.81, 16.22], [-4.37, 9.27, 16.22], [-2.18, 9.27, 18.4], [-4.37, 7.72, 18.4], [-2.18, 6.18, 18.4], [-4.37, 6.18, 20.59], [-2.18, 10.81, 20.59], [-4.37, 9.27, 20.59], [-2.18, 9.27, 22.77], [-4.37, 7.72, 22.77], [-2.18, 6.18, 22.77], [-4.38, 6.19, 24.94], [-6.54, 4.64, 24.96], [-4.36, 9.3, 24.92], [-2.11, 9.28, 27.13], [-4.38, 7.76, 27.05], [-2.29, 6.17, 27.12], [-4.36, 6.42, 29.51], [-6.34, 4.63, 29.32], [-4.29, 9.36, 29.13], [-4.37, 6.03, 7.64], [2.19, 4.55, 7.64], [0.0, 2.91, 7.28], [-6.55, 9.26, 9.64], [-0.0, 1.53, 9.68], [-6.55, 6.2, 9.72], [-4.37, 12.36, 11.87], [2.18, 4.63, 11.86], [-4.37, 9.26, 11.85], [2.18, 3.09, 14.03], [-4.37, 7.72, 14.03], [-6.55, 6.18, 14.03], [0.0, 6.18, 16.22], [2.18, 4.63, 16.22], [0.0, 3.09, 16.22], [2.18, 3.09, 18.4], [0.0, 1.54, 18.4], [-6.55, 6.18, 18.4], [0.0, 0.0, 20.59], [2.18, 4.63, 20.59], [0.0, 3.09, 20.59], [-6.55, 9.27, 22.77], [0.0, 1.54, 22.77], [-6.55, 6.18, 22.77], [-8.72, 6.18, 24.96], [2.18, 4.64, 24.94], [-0.0, 3.09, 24.95], [2.16, 3.09, 27.11], [0.02, 1.56, 27.11], [-6.53, 6.18, 27.17], [-4.33, 12.32, 29.46], [2.19, 4.67, 29.32], [0.0, 2.96, 29.4], [-4.37, 12.21, 7.64], [-2.18, 4.55, 7.64], [0.0, 9.09, 7.28], [-2.18, 3.08, 9.64], [-0.0, 7.71, 9.68], [2.18, 6.2, 9.72], [0.0, 6.18, 11.87], [-2.19, 4.63, 11.86], [0.0, 3.09, 11.85], [-2.18, 3.09, 14.03], [0.0, 1.54, 14.03], [2.18, 6.18, 14.03], [-4.37, 6.18, 16.22], [-2.18, 4.63, 16.22], [0.0, 9.27, 16.22], [-2.18, 3.09, 18.4], [0.0, 7.72, 18.4], [2.18, 6.18, 18.4], [0.0, 6.18, 20.59], [-2.18, 4.63, 20.59], [0.0, 9.27, 20.59], [-2.18, 3.09, 22.77], [0.0, 7.72, 22.77], [2.18, 6.18, 22.77], [-0.01, 6.18, 24.96], [-2.18, 4.62, 24.95], [-4.36, 3.09, 24.95], [-2.21, 3.08, 27.16], [-0.01, 7.69, 27.12], [2.24, 6.2, 27.11], [-0.08, 5.77, 28.94], [-2.37, 4.58, 29.33], [-0.15, 8.57, 29.74], [0.04, 3.85, 43.15], [-4.36, 11.53, 43.16], [1.65, 6.15, 41.99], [-5.98, 9.25, 41.99], [0.02, 1.52, 42.07], [-2.16, 3.06, 42.07], [-4.36, 11.54, 40.72], [0.03, 3.86, 40.72], [-7.08, 7.7, 39.41], [-1.62, 1.52, 39.41], [0.02, 6.15, 39.39], [2.2, 4.61, 39.39], [0.02, 3.84, 38.09], [-4.35, 11.56, 38.09], [1.66, 6.15, 36.76], [-5.99, 9.24, 36.76], [0.02, 1.52, 36.76], [-2.17, 3.06, 36.76], [-4.36, 11.55, 35.46], [0.02, 3.84, 35.44], [-7.07, 7.69, 34.15], [-1.64, 1.54, 34.14], [0.02, 6.18, 34.09], [2.19, 4.6, 34.07], [-0.0, 3.88, 32.73], [-4.36, 11.52, 32.78], [1.66, 6.24, 31.52], [-6.06, 9.19, 31.51], [0.01, 1.43, 31.66], [-2.11, 3.09, 31.51], [-4.33, 6.94, 43.15], [0.01, 8.44, 43.16], [-2.71, 9.24, 41.99], [-1.61, 6.16, 41.99], [-4.35, 4.61, 42.07], [-6.53, 6.15, 42.07], [0.01, 8.45, 40.72], [-4.34, 6.95, 40.72], [-2.71, 4.61, 39.41], [-5.99, 4.61, 39.41], [-4.35, 9.24, 39.39], [-2.16, 7.7, 39.39], [-4.35, 6.92, 38.09], [0.02, 8.47, 38.09], [-2.71, 9.24, 36.76], [-1.62, 6.15, 36.76], [-4.35, 4.61, 36.76], [-6.54, 6.15, 36.76], [0.02, 8.48, 35.43], [-4.35, 6.93, 35.44], [-2.71, 4.61, 34.1], [-5.98, 4.62, 34.11], [-4.36, 9.24, 34.08], [-2.18, 7.71, 34.09], [-4.34, 6.91, 32.71], [0.01, 8.56, 32.73], [-2.71, 9.25, 31.57], [-1.61, 6.21, 31.56], [-4.36, 4.66, 31.44], [-6.57, 6.16, 31.57]], "largest_force_eV_per_A": 0.07}, "notes_on_the_results": {"warnings": ["Alone, the slab of TiPtSn has states deep in its gap, as a face that isn't fully reconstructed does. Its bare levels, the dipole and the work may therefore be far from a real surface's, and so may the line-up where the crystals hardly bond."]}, "run_times": ["structure search with the learned potential PET-MAD and D3 (159 atoms): 243 s on 16 vCPUs (AMD EPYC).", "r²SCAN+rVV10 potentials and edges of a bulk crystal in our DFT code (3 atoms): 5 s on 16 vCPUs (AMD EPYC).", "HSE06 band edges of a bulk crystal in our DFT code (3 atoms): 8 s on 16 vCPUs (AMD EPYC).", "r²SCAN+rVV10 relaxation of a slab in our DFT code, 7 runs (60 to 159 atoms): 113 to 1,067 s each on 16 vCPUs (AMD EPYC, Intel Xeon).", "r²SCAN+rVV10 single point of a slab in our DFT code, 3 runs (159 atoms): 286 to 349 s each on 60 vCPUs (AMD EPYC, Intel Xeon).", "r²SCAN+rVV10 single point of a slab in our DFT code, 4 runs (60 to 99 atoms): 70 to 289 s each on 16 vCPUs (AMD EPYC, Intel Xeon)."]}